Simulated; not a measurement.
{"solid": "RuO2", "about": "A candidate conductor for atomic layer deposition. It was relaxed from a database's structure, with no shaking. No other forms were searched, so this needn't be the lowest or the usual one.", "method": "Plane-wave PAW DFT, with no Hubbard U or spin–orbit coupling. rev-vdW-DF2 made the structures, and the other functionals are single points on those. Each energy had a search for lower electronic states, and is extrapolated to no smearing. optB88-vdW is close kin to rev-vdW-DF2, so their agreement shows little, and RPBE has no dispersion, which leaves layered and molecular crystals strained or unbound. Every functional's thermal terms come from rev-vdW-DF2's harmonic phonons (by phonopy), at a fixed volume, with no electronic, magnetic or configurational entropy. Melting, sublimation and other changes of phase are ignored.", "lab_check": "This sort of solid hasn't been checked against measurements here.", "formation_in_eV_an_atom": {"from": "solid Ru and O₂ as an ideal gas at 1 bar", "static_energy": {"rev-vdW-DF2": -1.173, "r²SCAN+rVV10": -1.244, "optB88-vdW": -1.263, "RPBE": -0.834}, "agreement_on_that": "The methods agree on the sign, and range over 0.43 eV an atom, or 38% of their mean.", "enthalpy_at_298_K": {"rev-vdW-DF2": -1.16, "r²SCAN+rVV10": -1.23, "optB88-vdW": -1.25, "RPBE": -0.82}, "free_energy_at_200_°C": {"rev-vdW-DF2": -0.854, "r²SCAN+rVV10": -0.925, "optB88-vdW": -0.944, "RPBE": -0.514}, "free_energy_at_300_°C": {"rev-vdW-DF2": -0.79, "r²SCAN+rVV10": -0.861, "optB88-vdW": -0.881, "RPBE": -0.451}, "free_energy_at_400_°C": {"rev-vdW-DF2": -0.728, "r²SCAN+rVV10": -0.799, "optB88-vdW": -0.818, "RPBE": -0.388}}, "in_rev-vdW-DF2": {"space_group": "P4_2/mnm (136)", "volume_in_Å³_an_atom": 10.5, "shortest_distances_in_Å": {"O–O": 2.469, "O–Ru": 1.944, "Ru–Ru": 3.117}, "structure": {"cell": {"a_Å": 4.495, "b_Å": 4.495, "c_Å": 3.117, "alpha": 90.0, "beta": 90.0, "gamma": 90.0}, "fractional_positions": "Ru 0.5000 0.5000 0.5000; Ru 0.0000 0.0000 0.0000; O 0.8058 0.1942 0.5000; O 0.1942 0.8058 0.5000; O 0.6942 0.6942 0.0000; O 0.3058 0.3058 0.0000"}, "phonons": {"atoms_in_the_supercell": 96, "highest_in_cm⁻¹_with_no_LO–TO_splitting": 697, "zero_point_energy_in_eV_an_atom": 0.075, "entropy_at_298_K_in_J/K_a_mole_of_formula_units": 45.7}}, "moments_in_μB": {"r²SCAN+rVV10": {"largest_on_an_atom": 0.99, "net_a_formula_unit": 0.0}}, "relaxed_in_each_other_functional": {"r²SCAN+rVV10": {"volume_changes_by_percent": -1.7}, "optB88-vdW": {"volume_changes_by_percent": 1.0}, "RPBE": {"volume_changes_by_percent": 3.5}}, "doubts": ["Only collinear magnetic orders that fit this cell were searched. Without a U these functionals describe such a salt's open d shells poorly."], "run_times": ["rev-vdW-DF2 relaxation of a crystal (6 atoms): 6 s on 16 vCPUs (AMD EPYC).", "rev-vdW-DF2 single point, with a search for lower electronic states (6 atoms): 10 s on 16 vCPUs (AMD EPYC).", "r²SCAN+rVV10 single point, with a search for lower electronic states (6 atoms): 39 s on 16 vCPUs (AMD EPYC).", "optB88-vdW single point, with a search for lower electronic states (6 atoms): 12 s on 16 vCPUs (AMD EPYC).", "RPBE single point, with a search for lower electronic states (6 atoms): 9 s on 16 vCPUs (AMD EPYC).", "rev-vdW-DF2 forces for phonopy's finite displacements, in the DFT code (96 atoms): 331 s on 16 vCPUs (AMD EPYC).", "r²SCAN+rVV10 relaxation of a crystal (6 atoms): 7 s on 16 vCPUs (AMD EPYC).", "optB88-vdW relaxation of a crystal (6 atoms): 7 s on 16 vCPUs (AMD EPYC).", "RPBE relaxation of a crystal (6 atoms): 6 s on 16 vCPUs (AMD EPYC)."]}